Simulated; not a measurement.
{"material": "Im-3m Mo(110) on I-42d CuInTe₂(110)", "family": "metals on semiconductors and insulators", "design": {"substrate": "CuInTe2", "film": "Mo", "fit": 1}, "method": "One abrupt interface between two stoichiometric slabs in vacuum, at 0 K, with the film strained to the substrate. Indices are on the axes of each space group's standard setting. Each crystal was relaxed beforehand in r²SCAN+rVV10 in VASP. The learned potential PET-MAD ranked its faces and endings, and with D3 chose the arrangement, and but for magnetic metals and some other magnets set the film's thinning and inner displacements and each slab's far face, which DFT holds as they are. r²SCAN+rVV10 in our DFT code (PAW, 480 eV, dipole correction) relaxed up to 6 Å on each side of the interface, and the same atoms of each slab alone, for up to three pairs of endings. The values are those of the pair with the highest work of separation less the cost of its two cuts, which is the potential's less what the bare slabs gain in DFT. Band edges are those of the unstrained bulk crystals in HSE06, plus any spin–orbit shift from r²SCAN in VASP, lined up by the atoms' potentials in each slab's middle, and followed to the interface along any field there.", "check_against_measurements": {"summary": "The barriers were compared with published measurements on 249 pairs, whatever face was measured and with a pair's two barriers related by its measured gap, and were 0.45 eV off for electrons and 0.53 for holes (root mean square), with the largest misses on wide gaps. Their differences between two substrates under one metal beat predicting none, though for electrons only narrowly without the gaps of over 5 eV, but those between two metals on one substrate didn't: they were 0.44 eV off against 0.38, though 70% of those measured at 0.2 eV or more had the right sign. The works were compared with those of 62 pairs, mostly from liquid drops on ceramics or glass and then raised by 28% (the median by which the solid metals' calculated surface energies exceed their liquids' measured surface tensions), and were 0.76 J/m² too high on average, most of all on nitrides, SiC and diamond, and their differences were worse than predicting none (1.04 against 0.54 J/m²). The dipole is unchecked. Where two metals' barriers were calculated to differ by 0.65 eV or more, the measured difference was typically a third of that, so a ranking of metals is the calculation's, and may not hold in real contacts. The 25 electron barriers that were calculated at 0.6 eV or less, with 1.5 eV or more for holes, were 0.5 eV too low on average. About a fifth of the library was added after this comparison: most of its magnets, ordered alloys and semimetals, every crystal of over 24 atoms, and those with Pr, Nd or a noble gas. Eleven electron barriers with those metals, seven of them Cr's, were then 0.77 eV off, or 0.43 without Cr on BN, which was 2.2 eV too low. Three more were stopped unfinished.", "properties": {"electron barrier": {"bar": "missed, with an error in a change of substrate of 0.63 eV, against a bar of 0.40 and 1.31 for predicting no change", "least_change_taken_as_resolved": "0.65 eV"}, "hole barrier": {"bar": "missed, with an error in a change of substrate of 0.80 eV, against a bar of 0.40 and 1.71 for predicting no change", "least_change_taken_as_resolved": "0.8 eV"}}, "failed": {"a barrier's change between two metals on one substrate": "an error of 0.44 eV, against a bar of 0.40 and 0.38 for predicting no change", "work of separation": "an error in a change of 1.04 J/m², against a bar of 0.45 and 0.54 for predicting no change"}}, "warnings": ["Nothing tests how far the two crystals would react in time, or whether this interface could be grown. Other faces, endings or oxygen contents can give very different values."], "caution": "Some of these results are doubtful; see the notes after them.", "substrate": {"formula": "CuInTe2", "space_group": "I-42d", "lattice_lengths_A": [6.209, 6.209, 12.407], "face": "(110)", "cells_in_the_ending": 1, "outer_planes_before_relaxing": "CuInTe, Te at 0.3 Å, CuInTe at 2.3 Å, Te at 2.5 Å", "on_the_relaxed_bare_face": "each element's outermost atom lies at a depth of 0.0 Å for Te, 0.9 Å for Cu and 0.9 Å for In", "hse06_gap_eV": 0.83, "r2scan_rvv10_gap_without_spin_orbit_coupling_eV": 0.46, "spin_orbit_coupling_included": true, "bare_ionisation_energy_eV": 5.0, "bare_electron_affinity_eV": 4.17}, "film": {"formula": "Mo", "space_group": "Im-3m", "lattice_lengths_A": [3.149, 3.149, 3.149], "face": "(110)", "cells_in_the_ending": 1, "outer_planes_before_relaxing": "Mo, Mo at 2.2 Å", "note": "The lattice lengths are the unstrained crystal's, and the bare levels the strained film's.", "bare_work_function_eV": 4.74}, "fit": "8 cells of Mo(110) on 1 of CuInTe₂(110), with [1-1-2] along [1-11], in 54.5 Å² and 92 atoms; the film is strained by −1.4% and −1.5% in the plane and +1.0% along its normal", "values": {"electron_barrier_eV": -0.02, "hole_barrier_eV": 0.85, "work_of_separation_J_per_m2": 2.1, "shortest_distance_across_A": 2.62, "interface_dipole_eV": 0.58}, "standard_errors": {"electron_barrier_eV": 0.2, "hole_barrier_eV": 0.2, "interface_dipole_eV": 0.2}, "definitions": {"electron_barrier_eV": "The substrate's conduction edge less the Fermi level.", "hole_barrier_eV": "The Fermi level less the substrate's valence edge.", "work_of_separation_J_per_m2": "The energy to part the interface into two relaxed slabs, with the film still strained.", "shortest_distance_across_A": "The shortest distance between an atom of the substrate and one of the film.", "interface_dipole_eV": "How far joining raises the film's levels against the substrate's, from where a common vacuum level puts them.", "standard_errors": "Rough allowances for tied endings, a field in a slab, charge in r²SCAN's bands or a semimetal's gap on the k-mesh. They aren't statistical, and leave out the method's own error."}, "search": ["the learned potential PET-MAD, with D3's dispersion, relaxed 32 placings, and has a work of separation of 2.21 J/m² for this one", "CuInTe₂ ends, before relaxing and in one cell of its face, in CuInTe, Te at 0.3 Å, CuInTe at 2.3 Å, Te at 2.5 Å"], "other_endings": [], "bonding": "shortest distance across 2.62 Å (Mo–Cu, the film's atom first); contacts within 1.17 times their covalent radii and 0.7 Å of both atoms' shortest: Mo–Cu 7.3 per nm² at 2.62–3.27 Å, Mo–Te 12.9 per nm² at 2.73–3.36 Å, Mo–In 5.5 per nm² at 2.79–2.87 Å", "structure": {"cell_A": [[7.6, 0.0, 0.0], [-2.527, 7.167, 0.0], [0.0, 0.0, 50.4]], "symbols": "Te Cu In Te Te Cu In Te Te Cu In Te Te Cu In Te Te Cu In Te Te Cu In Te Te Cu In Te Te Cu In Te Te Cu In Te Te Cu In Te Te Cu In Te Mo Mo Mo Mo Mo Mo Mo Mo Mo Mo Mo Mo Mo Mo Mo Mo Mo Mo Mo Mo Mo Mo Mo Mo Mo Mo Mo Mo Mo Mo Mo Mo Mo Mo Mo Mo Mo Mo Mo Mo Mo Mo Mo Mo Mo Mo Mo Mo", "substrate_atoms": 44, "positions_from_the_learned_potential_A": [[-0.02, 2.8, 7.51], [2.16, 3.86, 8.32], [7.07, 0.18, 8.33], [2.29, 6.18, 7.4], [3.76, 2.51, 9.73], [1.48, 7.07, 9.66], [-1.27, 3.65, 9.86], [-1.06, 6.42, 10.03], [2.63, 6.36, 11.88], [-2.52, 7.16, 12.01], [2.54, 3.55, 12.03], [-0.08, 2.56, 12.18], [-1.35, 6.15, 14.08], [6.34, 3.58, 14.23], [3.8, 0.0, 14.23], [3.89, 2.81, 14.38], [0.09, 2.81, 16.27], [2.54, 3.58, 16.42], [7.6, 0.0, 16.42], [2.45, 6.15, 16.57], [3.72, 2.56, 18.47], [3.8, 0.0, 18.62], [6.34, 3.58, 18.62], [-1.17, 6.39, 18.77], [2.63, 6.39, 20.66], [7.6, 0.0, 20.81], [2.54, 3.58, 20.81], [-0.08, 2.56, 20.96], [-1.35, 6.15, 22.86], [6.34, 3.58, 23.01], [3.8, 0.0, 23.01], [3.89, 2.81, 23.16], [0.06, 2.79, 25.04], [2.45, 3.63, 25.08], [-2.52, 7.15, 25.21], [2.45, 6.16, 25.38], [3.64, 2.6, 27.13], [3.79, 0.02, 27.44], [6.23, 3.57, 27.31], [-1.2, 6.37, 27.62], [2.62, 6.11, 29.58], [-2.39, 7.06, 29.8], [3.14, 1.53, 29.67], [-0.01, 2.74, 29.67], [2.79, 1.1, 43.0], [4.05, 0.2, 40.84], [2.78, 1.1, 38.59], [4.06, 0.2, 36.36], [2.78, 1.1, 34.13], [4.1, 0.16, 31.93], [2.79, 3.79, 43.0], [4.06, 2.89, 40.84], [2.79, 3.79, 38.59], [4.06, 2.89, 36.36], [2.78, 3.8, 34.08], [4.09, 2.92, 32.01], [0.25, 0.2, 43.0], [-1.01, 6.47, 40.84], [0.25, 0.2, 38.59], [-1.0, 6.48, 36.36], [0.24, 0.2, 34.07], [-0.96, 6.43, 31.95], [0.25, 2.89, 43.0], [1.52, 2.0, 40.84], [0.25, 2.89, 38.59], [1.52, 1.99, 36.35], [0.25, 2.89, 34.08], [1.56, 1.95, 31.94], [0.26, 5.58, 43.0], [1.52, 4.68, 40.84], [0.25, 5.58, 38.59], [1.53, 4.68, 36.35], [0.27, 5.57, 34.09], [1.55, 4.65, 31.78], [2.79, 6.48, 43.0], [4.06, 5.58, 40.84], [2.79, 6.47, 38.59], [4.06, 5.58, 36.36], [2.8, 6.47, 34.06], [4.14, 5.54, 31.87], [5.32, 2.0, 43.0], [6.59, 1.1, 40.84], [5.32, 1.99, 38.59], [6.59, 1.09, 36.35], [5.32, 1.99, 34.11], [6.58, 1.11, 31.82], [5.32, 4.68, 43.0], [-1.01, 3.79, 40.84], [5.32, 4.68, 38.59], [-1.0, 3.79, 36.36], [5.33, 4.7, 34.15], [-1.03, 3.82, 31.95]], "relaxed_positions_A": [[-0.02, 2.8, 7.51], [2.16, 3.86, 8.32], [7.07, 0.18, 8.33], [2.29, 6.18, 7.4], [3.76, 2.51, 9.73], [1.48, 7.07, 9.66], [-1.27, 3.65, 9.86], [-1.06, 6.42, 10.03], [2.63, 6.36, 11.88], [-2.52, 7.16, 12.01], [2.54, 3.55, 12.03], [-0.08, 2.56, 12.18], [-1.35, 6.15, 14.08], [6.34, 3.58, 14.23], [3.8, 0.0, 14.23], [3.89, 2.81, 14.38], [0.09, 2.81, 16.27], [2.54, 3.58, 16.42], [7.6, 0.0, 16.42], [2.45, 6.15, 16.57], [3.72, 2.56, 18.47], [3.8, 0.0, 18.62], [6.34, 3.58, 18.62], [-1.17, 6.39, 18.77], [2.63, 6.39, 20.66], [7.6, 0.0, 20.81], [2.54, 3.58, 20.81], [-0.08, 2.56, 20.96], [-1.35, 6.15, 22.86], [6.34, 3.58, 23.01], [3.8, 0.0, 23.01], [3.89, 2.81, 23.16], [0.05, 2.79, 25.02], [2.44, 3.61, 25.08], [-2.49, 7.15, 25.25], [2.46, 6.14, 25.37], [3.63, 2.59, 27.13], [3.81, 0.01, 27.42], [6.22, 3.59, 27.31], [-1.18, 6.4, 27.66], [2.61, 6.09, 29.57], [-2.41, 7.1, 29.85], [3.15, 1.54, 29.68], [-0.04, 2.7, 29.65], [2.81, 1.1, 43.02], [4.08, 0.2, 40.86], [2.81, 1.1, 38.61], [4.08, 0.2, 36.37], [2.8, 1.1, 34.15], [4.09, 0.19, 31.93], [2.81, 3.79, 43.02], [4.08, 2.89, 40.86], [2.81, 3.79, 38.61], [4.08, 2.89, 36.39], [2.81, 3.79, 34.11], [4.11, 2.92, 32.02], [0.28, 0.2, 43.02], [-0.98, 6.47, 40.86], [0.27, 0.2, 38.61], [-0.98, 6.47, 36.39], [0.27, 0.19, 34.09], [-0.94, 6.44, 31.95], [0.28, 2.89, 43.02], [1.55, 1.99, 40.86], [0.28, 2.89, 38.61], [1.54, 1.99, 36.36], [0.27, 2.89, 34.12], [1.55, 1.99, 31.95], [0.28, 5.58, 43.02], [1.55, 4.68, 40.86], [0.28, 5.58, 38.61], [1.54, 4.68, 36.37], [0.29, 5.57, 34.11], [1.55, 4.68, 31.85], [2.82, 6.48, 43.02], [4.08, 5.58, 40.86], [2.81, 6.47, 38.61], [4.09, 5.57, 36.37], [2.81, 6.46, 34.11], [4.09, 5.58, 31.92], [5.35, 2.0, 43.02], [6.61, 1.1, 40.86], [5.34, 1.99, 38.61], [6.61, 1.1, 36.37], [5.35, 2.0, 34.12], [6.59, 1.11, 31.89], [5.35, 4.68, 43.02], [-0.98, 3.79, 40.86], [5.35, 4.68, 38.61], [-0.99, 3.79, 36.37], [5.35, 4.7, 34.18], [-0.98, 3.8, 31.96]], "largest_force_eV_per_A": 0.03}, "notes_on_the_results": {"known_limit": "Against measurements of liquid metals on crystals with a gap, this method's works of separation did worse than predicting no change. They are those of ideal, clean faces, and can be many times the measured ones, above all on diamond, SiC and nitrides. Our DFT code often warns that a k-mesh, which is shifted off Γ, lacks the crystal's symmetry. For 107 bulk crystals with that warning, the HSE06 gaps were within 0.1 eV of VASP's. Its effect on the slabs is untested. ", "warnings": ["The Fermi level has reached r²SCAN's own conduction band, whose carriers hold it back, so the barriers are less sure. The edges are read just behind the relaxed atoms.", "A negative barrier's size isn't reliable, since the edges were corrected after the charge had settled, and the k-mesh misses the band's extremum. It means that there is little or no barrier, and that the other is about the gap.", "The joined cell has rearranged, moving an atom of In in CuInTe₂ by 2.1 Å, and another search could end elsewhere."]}, "run_times": ["structure search with the learned potential PET-MAD and D3 (92 atoms): 87 s on 16 vCPUs (AMD EPYC).", "r²SCAN+rVV10 potentials and edges of a bulk crystal in our DFT code (8 atoms): 7 s on 16 vCPUs (AMD EPYC).", "HSE06 band edges of a bulk crystal in our DFT code (8 atoms): 14 s on 16 vCPUs (AMD EPYC).", "r²SCAN+rVV10 relaxation of a slab in our DFT code, 3 runs (44 to 92 atoms): 40 to 388 s each on 16 vCPUs (AMD EPYC, Intel Xeon).", "r²SCAN+rVV10 single point of a slab in our DFT code (92 atoms): 308 s on 60 vCPUs (Intel Xeon).", "r²SCAN+rVV10 single point of a slab in our DFT code, 2 runs (44 to 48 atoms): 92 to 141 s each on 16 vCPUs (AMD EPYC, Intel Xeon)."]}